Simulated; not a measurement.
{"title": "Ru dissolved in NbB₂", "series": ["Guests in NbB₂, between the sites", "Guests in NbB₂, on the B site", "Guests in NbB₂, on the Nb site", "Ru in conducting borides, oxides and phosphides, between the sites", "Ru in conducting borides, oxides and phosphides, on a metal's site", "Ru in conducting borides, oxides and phosphides, on a non-metal's site"], "method": "Plane-wave PAW DFT in our DFT code, in a neutral periodic cell of the ideal crystal, of fixed size, at 0 K, with no zero-point energy or spin–orbit coupling. The learned potential PET-OMat-S 1.0 proposed starting structures, and gives none of the values. r²SCAN relaxed them with quicker settings: a 2×2×2 k-mesh, a smearing of 0.2 eV, coarser grids, larger cores for a host's late metals, and plane waves that fade out around 390 eV. r²SCAN's energies are single points at those structures, on a 6×6×5 mesh (interpolated from a coarser one) with that cutoff at 450 eV and a search for lower electronic and magnetic states, and are extrapolated from a smearing of 0.1 eV to none. PBEsol, RPBE and optB86b-vdW gave single points on the coarse mesh, with spin only where r²SCAN has moments and with those structures stretched to each one's own lattice, and take r²SCAN's correction for the mesh.", "definitions": "A solution energy is that of putting one guest atom in the crystal, and is positive where that costs energy. The guest comes from hexagonal close-packed Ru. A removed host atom joins its own pure element (body-centred cubic Nb; α-rhombohedral B), so energies for different sites aren't for one equilibrium. A relaxation volume is by how much the defect would swell the crystal at a fixed shape (which the bulk modulus also assumes), from the cell's pressure. The strain energy is roughly what that swelling would take off the solution energy, and hasn't been taken off.", "known_errors": "These solution energies haven't been checked against measurements. In tests, a final mesh 1.6 times as dense moved 9 solution energies by 0.03 eV on average (0.9% of their size, and 0.06 eV at most). Cells of twice the size moved 15 solution energies by 0.05 eV on average (1.4% of their size, and 0.19 eV at most). VASP in our DFT code's place moved 9 solution energies by 0.01 eV on average (0.3% of their size, and 0.03 eV at most).", "host": {"name": "NbB₂", "structure": "AlB₂ type", "space_group": "P6/mmm (191)", "r²SCAN lattice constants, Å": [3.102, 3.102, 3.324], "r²SCAN bulk modulus, GPa": 297, "supercell": "192 sites, at least 12.41 Å from their images", "formation energy, eV per atom": {"r²SCAN": -0.75, "PBEsol": -0.79, "RPBE": -0.71, "optB86b-vdW": -0.74}, "r²SCAN mean Bader charges, e": {"Nb": 1.42, "B": -0.71}}, "sites": {"on the Nb site": {"solution energy, eV": {"against pure Nb": {"r²SCAN": 2.41, "PBEsol": 2.6, "RPBE": 2.32, "optB86b-vdW": 2.48}}, "agreement": "r²SCAN, PBEsol, RPBE and optB86b-vdW put it from 2.32 to 2.60 eV, a spread of 12% of r²SCAN's value.", "in r²SCAN": {"guest's nearest atoms' distances, Å": {"B": [2.17, 2.17, 2.17, 2.18, 2.18, 2.18, 2.78, 2.78, 2.79, 2.79, 2.79, 2.79]}, "guest's Bader charge, e": 0.07, "guest's Bader volume, Å³": 13.4, "guest's moment, μB": 0.0, "relaxation volume, Å³": 0.5, "those distances in the perfect crystal, Å": {"B": [2.44, 2.44, 2.44, 2.44, 2.44, 2.44, 2.44, 2.44, 2.44, 2.44, 2.44, 2.44], "Nb": [3.1, 3.1, 3.1, 3.1, 3.1, 3.1]}, "guest's distance from the site, Å": 0.51, "largest move of a host atom, Å": 0.06, "strain energy of the fixed cell, eV": 0.0, "atoms around the guest (x y z from it, Å)": "B 0.00 -1.81 1.21; B -1.57 -0.90 1.21; B 1.57 -0.90 1.20; B -1.57 0.91 1.21; B 0.00 1.81 1.20; B 1.57 0.91 1.20; B 0.00 -1.76 -2.16; B -1.52 -0.88 -2.16; B -1.52 0.89 -2.16; B 0.00 1.76 -2.16; B 1.53 -0.88 -2.16; B 1.53 0.89 -2.16; Nb 0.00 0.00 2.88; Nb -1.55 -2.67 -0.52; Nb 1.55 -2.67 -0.52; Nb -1.55 2.68 -0.52; Nb -3.10 0.00 -0.52; Nb 1.55 2.68 -0.52; Nb 3.10 0.00 -0.52"}}, "on the B site": {"solution energy, eV": {"against pure B": {"r²SCAN": 2.59, "PBEsol": 2.95, "RPBE": 2.65, "optB86b-vdW": 2.78}}, "agreement": "r²SCAN, PBEsol, RPBE and optB86b-vdW put it from 2.59 to 2.95 eV, a spread of 14% of r²SCAN's value.", "in r²SCAN": {"guest's nearest atoms' distances, Å": {"B": [1.98, 1.98, 1.98]}, "guest's Bader charge, e": -1.14, "guest's Bader volume, Å³": 14.7, "guest's moment, μB": 0.0, "relaxation volume, Å³": 14.0, "those distances in the perfect crystal, Å": {"B": [1.79, 1.79, 1.79]}, "guest's distance from the site, Å": 0.01, "largest move of a host atom, Å": 0.19, "strain energy of the fixed cell, eV": 0.1, "atoms around the guest (x y z from it, Å)": "B -1.71 0.98 0.00; B 1.71 0.98 0.00; B 0.00 -1.98 0.00; Nb 0.00 1.87 1.80; Nb 0.00 1.87 -1.80; Nb -1.62 -0.94 1.80; Nb -1.62 -0.94 -1.80; Nb 1.62 -0.94 1.80; Nb 1.62 -0.94 -1.80; B -1.57 2.71 0.00; B 1.57 2.71 0.00; B -3.14 0.00 0.00; B 3.14 0.00 0.00; B -1.56 -2.72 0.00; B 1.56 -2.72 0.00; B 0.00 -0.01 3.33; B 0.00 -0.01 -3.33"}}, "added, as an interstitial": {"solution energy, eV": {"r²SCAN": 6.55, "PBEsol": 6.89, "RPBE": 6.42, "optB86b-vdW": 6.61}, "agreement": "r²SCAN, PBEsol, RPBE and optB86b-vdW put it from 6.42 to 6.89 eV, a spread of 7% of r²SCAN's value.", "in r²SCAN": {"form": "The guest is on a site of B, 0.05 Å from its centre. Empty or shared site: B (1.7 Å from the guest). An atom of B (2.0 Å from the guest) lies off the sites, 1.55 Å from an atom of B. An atom of B (2.0 Å from the guest) lies off the sites, 1.55 Å from an atom of B.", "guest's nearest atoms' distances, Å": {"B": [1.99, 1.99, 2.03, 2.03]}, "guest's moment, μB": 0.0, "relaxation volume, Å³": 23.5, "atoms around the guest (x y z from it, Å)": "B -1.69 1.05 0.00; B 1.69 1.05 0.00; B 0.00 -1.87 0.77; B 0.00 -1.87 -0.77; Nb 0.00 1.92 1.80; Nb 0.00 1.92 -1.80; Nb -1.65 -0.86 1.88; Nb 1.65 -0.86 1.88; Nb -1.65 -0.86 -1.88; Nb 1.65 -0.86 -1.88; B -1.44 -2.61 0.00; B 1.44 -2.61 0.00; B -3.11 0.06 0.00; B 3.11 0.06 0.00; B 1.57 2.77 0.00; B -1.57 2.77 0.00; B 0.00 0.06 3.37; B 0.00 0.06 -3.37; B -3.04 -1.72 0.00; B 3.04 -1.72 0.00", "strain energy of the fixed cell, eV": 0.29}}}, "notes_on_the_results": {"doubts": ["In r²SCAN this ideal crystal would gain by forming vacancies at any chemical potentials, so a real one probably differs from it, and nothing is given for an equilibrium."]}, "run_times": ["r²SCAN relaxation of the perfect supercell, in our DFT code (192 atoms): 84 s on 16 vCPUs (AMD EPYC).", "r²SCAN single points at the full cutoff, on the fine mesh with a search for lower electronic states, and on the coarse mesh, in our DFT code, 9 runs (192 to 193 atoms): 806 to 1,693 s each on 16 vCPUs (AMD EPYC, Intel Xeon).", "single points in PBEsol, RPBE, optB86b-vdW, in our DFT code, 4 runs (192 to 193 atoms): 191 to 1,415 s each on 8 vCPUs (AMD EPYC).", "relaxations of a reference crystal or molecule in each functional, in our DFT code, 8 runs (1 to 36 atoms): 4 to 37 s each on 8 vCPUs (AMD EPYC).", "a search for single sites' forms with the learned potential PET-OMat-S 1.0, which only proposes structures, 2 runs (192 atoms): 122 to 150 s each on 4 vCPUs (AMD EPYC).", "r²SCAN relaxations of one site, in our DFT code, 2 runs (192 atoms): 333 to 478 s each on 8 vCPUs (AMD EPYC).", "a search for forms and paths with the learned potential PET-OMat-S 1.0, which only proposes structures (193 atoms): 3,752 s on 8 vCPUs (AMD EPYC).", "a stretch of the search for the lowest path, which is many r²SCAN relaxations and elastic bands, in our DFT code, 7 runs (193 atoms): 2,034 to 3,170 s each on 16 vCPUs (AMD EPYC, Intel Xeon).", "single points in HSE06, in our DFT code (193 atoms): 52 s on one H200."]}